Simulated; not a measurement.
{"material": "amorphous Sb₂₄Ge₁₇Si₁₅Se₄₄", "family": "chalcogenide glasses", "design": {"Ge": 17, "As": 0, "Sb": 24, "Si": 15, "Ga": 0, "chalcogens": {"Se": 100}}, "nominal_atomic_percent": {"Sb": 24, "Ge": 17, "Si": 15, "Se": 44.0}, "method": "One small cell of this glass, which a learned potential quenched from the melt. r²SCAN-D3 in the DFT code relaxed the atoms without spin, in a cell whose volume the potential had set, and HSE06 was run on the result. A gap lies between a cell's highest filled and lowest empty levels at Γ. The gap without tail states leaves about four orbitals per hundred atoms out of each band. The formation energy is from the elements' crystals, with no correction. The quench is many orders of magnitude faster than any real melt's, and the glass has no hydrogen or pores, so a deposited film may be denser or lighter. This composition may crystallise or unmix when it is really melted. In tests r²SCAN-D3 lowered the potential's resting cells by 20 to 75 meV/atom, so the potential's structures are approximate.", "check_against_measurements": "None of these values has been checked against measurements.", "atoms_in_the_cell": {"Ge": 14, "Sb": 20, "Se": 36, "Si": 12}, "shows_crystalline_order": false, "formation_energy_ev_per_atom": -0.148, "r2scan_gap_ev": 0.738, "r2scan_gap_without_tail_states_ev": 1.284, "hse06_gap_ev": 1.026, "hse06_gap_without_tail_states_ev": 1.625, "relaxation": {"converged": true, "steps": 15, "energy_change_ev": -1.791, "largest_force_left_ev_per_angstrom": 0.063}, "structure_from_the_learned_potential": {"cubic_cell_side_angstrom": 13.555, "positions_angstrom": {"Ge": [[8.746, 1.268, 4.48], [9.105, 9.723, 12.946], [0.798, 10.656, 4.995], [5.592, 11.627, 12.885], [12.605, 9.654, 1.511], [11.558, 10.249, 12.908], [0.132, 11.516, 2.696], [13.537, 10.252, 9.466], [6.365, 4.836, 11.235], [10.541, 11.104, 4.313], [7.329, 3.835, 7.51], [10.031, 12.73, 0.866], [12.162, 10.984, 6.126], [10.208, 2.409, 2.704]], "Sb": [[8.091, 9.066, 1.776], [2.203, 9.766, 12.849], [4.927, 1.239, 10.101], [6.581, 8.133, 8.538], [1.927, 12.334, 0.692], [0.801, 4.36, 4.846], [10.665, 8.7, 3.122], [8.272, 0.048, 8.192], [8.179, 12.168, 4.886], [4.492, 0.3, 0.406], [5.52, 0.187, 7.461], [6.078, 7.532, 11.327], [7.725, 0.996, 10.875], [4.811, 9.402, 0.595], [3.435, 10.864, 2.698], [5.534, 10.956, 8.65], [9.518, 2.227, 6.857], [8.909, 4.025, 11.115], [4.954, 13.254, 3.174], [0.818, 1.511, 4.12]], "Se": [[2.383, 11.876, 6.366], [10.888, 7.705, 8.101], [1.901, 8.918, 8.923], [5.518, 8.936, 4.707], [4.059, 6.289, 6.499], [2.153, 2.667, 11.884], [9.856, 6.214, 12.374], [12.827, 8.934, 11.344], [7.849, 11.636, 12.019], [12.093, 2.014, 9.657], [2.775, 6.148, 11.933], [3.372, 1.689, 3.986], [11.619, 12.89, 3.006], [5.557, 3.834, 13.269], [6.642, 2.416, 4.2], [11.825, 12.58, 12.668], [9.078, 4.615, 2.296], [12.308, 4.149, 6.469], [7.514, 11.588, 2.391], [12.79, 5.176, 2.957], [0.976, 8.317, 1.114], [0.678, 12.476, 10.031], [4.248, 11.578, 10.842], [1.588, 8.371, 4.844], [5.513, 5.614, 2.979], [2.588, 4.551, 1.638], [0.554, 5.237, 9.324], [12.898, 4.805, 12.933], [8.846, 5.208, 8.854], [5.123, 3.833, 9.421], [0.082, 1.814, 1.578], [12.032, 13.307, 6.802], [9.277, 1.476, 0.663], [7.811, 5.863, 5.64], [9.824, 10.788, 9.3], [1.479, 1.8, 7.773]], "Si": [[13.348, 0.427, 8.557], [3.338, 4.247, 13.063], [1.092, 4.647, 11.462], [8.662, 7.886, 11.492], [5.734, 6.659, 4.972], [13.396, 3.32, 8.293], [0.367, 4.062, 1.327], [3.604, 8.474, 5.925], [3.28, 10.125, 7.549], [7.382, 4.535, 3.755], [9.097, 8.57, 9.274], [11.585, 9.883, 8.123]]}}, "structure_relaxed_by_dft": {"cubic_cell_side_angstrom": 13.555, "positions_angstrom": {"Ge": [[8.662, 1.428, 4.619], [9.293, 9.994, 13.317], [0.678, 10.699, 4.896], [5.53, 11.433, 12.888], [12.748, 9.785, 1.718], [11.753, 10.402, 13.068], [0.155, 11.904, 2.665], [0.026, 10.305, 9.589], [6.379, 4.94, 11.197], [10.363, 11.077, 4.517], [6.958, 4.002, 7.247], [9.883, 12.529, 0.876], [12.152, 11.02, 6.176], [10.215, 2.181, 2.664]], "Sb": [[8.233, 8.985, 2.045], [2.304, 9.484, 12.81], [5.086, 1.001, 10.438], [7.113, 7.796, 8.437], [2.099, 12.276, 0.302], [0.817, 4.081, 4.875], [10.823, 8.705, 3.358], [8.034, 13.479, 8.114], [7.955, 12.239, 4.987], [4.705, 0.19, 0.274], [5.222, 0.19, 7.641], [6.144, 7.678, 11.119], [7.94, 0.5, 10.997], [4.878, 9.261, 0.727], [3.26, 10.842, 2.524], [5.356, 11.003, 8.588], [9.155, 2.299, 7.171], [8.962, 4.426, 10.956], [4.911, 13.145, 3.071], [0.727, 1.315, 3.812]], "Se": [[2.312, 11.827, 6.314], [11.103, 7.776, 8.297], [1.849, 8.883, 8.983], [5.34, 9.085, 4.664], [4.046, 6.3, 6.288], [2.241, 2.688, 11.817], [9.838, 6.371, 12.409], [12.994, 9.06, 11.534], [7.7, 11.441, 11.729], [12.179, 1.917, 9.767], [2.869, 6.108, 11.755], [3.292, 1.477, 3.896], [11.304, 12.764, 3.041], [5.656, 3.93, 13.253], [6.53, 2.636, 4.274], [11.738, 12.737, 12.76], [9.203, 4.495, 2.261], [12.243, 3.87, 6.43], [7.599, 11.484, 2.455], [12.965, 5.178, 2.991], [1.058, 8.331, 1.246], [0.876, 12.485, 10.056], [4.189, 11.663, 10.828], [1.356, 8.36, 4.89], [5.602, 5.823, 2.742], [2.656, 4.592, 1.571], [0.399, 5.204, 9.316], [12.98, 4.878, 12.916], [8.662, 5.501, 8.571], [5.447, 3.591, 9.438], [0.156, 1.829, 1.322], [11.929, 13.272, 7.003], [8.764, 1.107, 0.932], [7.842, 6.167, 5.284], [9.955, 10.937, 9.331], [1.499, 1.774, 7.811]], "Si": [[13.407, 0.35, 8.604], [3.426, 4.277, 13.012], [1.126, 4.642, 11.406], [8.693, 8.203, 11.665], [5.702, 6.833, 4.778], [13.35, 3.243, 8.323], [0.444, 4.069, 1.283], [3.425, 8.475, 5.845], [3.131, 10.076, 7.515], [7.402, 4.604, 3.541], [9.338, 8.727, 9.464], [11.674, 9.974, 8.202]]}}, "run_times": ["a learned potential's quench at 0.5 K/ps in LAMMPS, 4 melts to a run, 4 runs (400 atoms): 5,341 to 5,371 s each on 4 vCPUs (AMD EPYC).", "a learned potential's quench of 6 small cells in LAMMPS (82 atoms): 183 s on 4 vCPUs (Intel Xeon).", "r²SCAN-D3 relaxation, 6 runs (77 to 82 atoms): 78 to 190 s each on 16 vCPUs (AMD EPYC).", "r²SCAN-D3 single point, 6 runs (77 to 82 atoms): 8 to 52 s each on 16 vCPUs (AMD EPYC, Intel Xeon).", "HSE06 single point, 6 runs (77 to 82 atoms): 22 to 113 s each on 16 vCPUs (AMD EPYC, Intel Xeon)."]}